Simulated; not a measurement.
{"series": "Interstitials at the coherent twin boundary on (1 1 1) in fcc Al", "what_changes": "the guest", "about": "These values are gathered from the members' own records, and the series may have further members that aren't given here. A pair of members is compared in the methods that have both. The methods disagree on it if two put it in opposite orders, each by more than any stated margin, and it's otherwise too close to tell if one is within that margin. Signs are counted likewise. A percentage is null where the mean size is within the margin. Agreement between methods doesn't show that they're right.", "quantities": [{"quantity": "the segregation energy on the lowest site found in the fault's own layers, in eV", "methods_and_checks": ["Each energy is against a site far from the fault, and is negative where the fault binds the guest. r²SCAN relaxed a member in VASP 6.6.1, with plane waves and PAW, and any other functional is a single point on that structure, scaled to its own volume but for HSE06 and TASK. These segregation energies haven't been checked against measurements. Any checks and tests that are quoted were made in another program, our DFT code, on like cells. On six nonmagnetic solutes in metals, the two programs' segregation energies differed on average by 0.005 eV (6%) in r²SCAN, and 0.006 (9%) in PBEsol and RPBE."], "members": [{"member": "interstitial H", "r2SCAN": -0.021, "PBEsol": -0.044, "RPBE": -0.032}, {"member": "interstitial He", "r2SCAN": -0.24, "PBEsol": -0.177, "RPBE": -0.21}, {"member": "interstitial B", "r2SCAN": -0.24, "PBEsol": -0.235, "RPBE": -0.236}, {"member": "interstitial N", "r2SCAN": -0.017, "PBEsol": -0.009, "RPBE": -0.005}, {"member": "interstitial O", "r2SCAN": -0.012, "PBEsol": -0.008, "RPBE": -0.006}, {"member": "interstitial F", "r2SCAN": -0.024, "PBEsol": -0.027, "RPBE": -0.027}], "agreement": {"margin": 0.01, "all methods": {"on_each_member's_sign": {"agree": 4, "disagree": 0, "too_close_to_tell": 2}, "on_each_pair's_order": {"agree": 9, "disagree": 0, "too_close_to_tell": 6}}, "PBEsol against r2SCAN": {"on_each_member's_sign": {"agree": 4, "disagree": 0, "too_close_to_tell": 2}, "on_each_pair's_order": {"agree": 9, "disagree": 0, "too_close_to_tell": 6}, "mean_difference": 0.009, "mean_absolute_difference_as_percent_of_the_mean_size": 19.1, "mean_absolute_difference_in_changes_between_members_as_percent_of_their_mean_size": 25.6}, "RPBE against r2SCAN": {"on_each_member's_sign": {"agree": 4, "disagree": 0, "too_close_to_tell": 2}, "on_each_pair's_order": {"agree": 9, "disagree": 0, "too_close_to_tell": 6}, "mean_difference": 0.00633, "mean_absolute_difference_as_percent_of_the_mean_size": 11.9, "mean_absolute_difference_in_changes_between_members_as_percent_of_their_mean_size": 13.9}}}]}